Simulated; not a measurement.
{"series": "Thermal ALD from MoI4 and NH3 and then H2", "what_changes": "the film or its face", "about": "These values are gathered from the members' own records, and the series may have further members that aren't given here. A pair of members is compared in the methods that have both. The methods disagree on it if two put it in opposite orders, each by more than any stated margin, and it's otherwise too close to tell if one is within that margin. Signs are counted likewise. A percentage is null where the mean size is within the margin. Agreement between methods doesn't show that they're right.", "quantities": [{"quantity": "the lowest temperature at which the precursor by itself goes on depositing its metal, or a carbide, nitride, oxide or phosphide of it, in K", "methods_and_checks": ["Our own mean-field simulations of thermal ALD on one face of the film, every 25 °C from 50 to 650 °C, with rate constants from plane-wave DFT: rev-vdW-DF2's structures and vibrations, and each functional's single points. Doses are 10 Pa of the precursor for 2 s and 100 Pa of each co-reactant for 10 s. optB88-vdW is close kin to rev-vdW-DF2, and RPBE has no dispersion, which can give a molecule a false barrier to landing. The model has only the film's own surface and buries free carbon only where a quantity says so, so it can miss the decomposition that ends a real window. It assumes that by-products never return, so that an uphill cycle can run, that a dose of Si or B limits itself, and that just one layer of a compound film can react in a cycle, and mixes freely. It also assumes that H and a co-reactant's own species don't crowd the precursor's, though in DFT's layers they do. Many windows rest on that, so a note gives rev-vdW-DF2's value with shared crowding where it differs. Each cycle has its own list of steps, whose choice can change a carbon-bearing precursor's growth hundreds of times, and decide whether there is any. A full layer can jam, since a step's products need their whole size in it, which can give a false lack of growth. Growth can be very sensitive to those sizes: making one residue 7% smaller cut one cycle's a hundredfold, and giving fragments that differ only in H their own sizes, in place of one, moved some onsets by over 200 K, in several functionals alike. Growth counts as the film's where it's near its composition, the precursor doesn't go on depositing with its residues, and no one foreign solid stays favoured, with over one atom a nm² of its foreign elements on the face, through all the doses (in unlimited growth, the precursor's) of the last cycle, or of most of the last ones where they swing. One usually is after some dose, so a real film may be impure. Growth doesn't count as self-limited where a longer dose of the precursor, or of a co-reactant with Al or Zn, was found to raise the deposit steeply, to several layers. All four functionals put every checked deposition from a halide, a carbonyl or RuO4 too far uphill, by about half of its enthalpy's mean size, so a lack of growth, or etching, may be false even where they agree. This model missed our pass mark against published processes (70% of each outcome right, and temperatures within 50 K, better than guessing their median and 75% in order). So did an earlier version, whose cases guided its changes. It ran at its own doses, on flat faces, and is fitted to no case, but wasn't built blind to any. Growth counted, self-limited or not, at any temperature that the paper tried, unless one foreign solid stayed favoured. The figures are rev-vdW-DF2's. Its new cases are too few for a pass. Of 6 processes that grew the metal, it grew it in 3, but all of those are just old cases with one more dose. In 6 that grew an oxide or a nitride, it grew no metal, but nothing else either. For 7 precursors, its temperatures of decomposition were a mean 219 K from the published ones (42% of the absolute temperature; +162 K with its sign), or 120 K (23%; +40 K) if their carbon can become graphite, against 85 K for guessing their median. Many of the published ones are only upper bounds, and one is disputed. On the old cases, which are no test of the changes, it grew the metal in 19 of the 24 that did (RPBE in 4, and rev-vdW-DF2 in 2 if every adsorbate crowds every other), and wrongly in 3 of the 11 that didn't. It was off by 78 K (16%; +58 K) in 18 lowest reported temperatures of growth, against 47 K for guessing, and by 267 K (50%; +255 K) in 8 of decomposition, or 126 K (24%; +37 K) with graphite, against 86 K. Temperatures outside 50 to 650 °C count as those ends, and without graphite 9 of the 15 precursors didn't decompose below 650 °C. Most of the processes that grew the metal burn the ligands of Ru, Rh or Ir, and none confirms the model's growth from a chloride, or of a silicide or an aluminide. The model also missed our pass mark on published processes for Co, Cu, Ni, Pt, W and four nitrides, with no silicide or aluminide among them. They were listed beforehand, but the model was then changed after runs on closely related cycles, and a few weren't calculated. In rev-vdW-DF2 it grew the metal in 13 of 15 that did (7 if every adsorbate crowds every other, and 4 in RPBE), though two of those were only a Cu precursor's own decomposition. The count stayed at 13 until more of nitrogen's steps were added, which made it 14, but that came after these results had been seen, so the gain is no test. It grew the metal in just 2 of 12 more that had been set aside as poorer tests. It grew a conducting nitride in 2 of 10 that did, and only from 450 °C. Of 28 that gave an oxide, another nitride or nothing, it wrongly grew the conductor in 11 (4 with that crowding), and nothing in 14. With O₂ or O₃ as the only co-reactant, all 12 processes of Co, Cu, Ni and W really gave oxides, but it gave the metal in 7. It was off by a mean 122 K (23% of the absolute temperature; +89 K with its sign) in 11 lowest reported temperatures of growth, most of all on the nitrides, against 79 K for guessing their median. In 11 temperatures of decomposition, many only bounds and none on Cu or Ni, it was off by 264 K (51%; +264 K), or 135 K (26%; +84 K) with graphite, against 66 K. Those figures count as 650 °C the 2 that didn't grow below that, and the 7 that didn't decompose (1 with graphite)."], "members": [{"member": "Mo(110)", "note": "MoI3 leaves as fast as its vapour pressure in the model allows at 400 to 425 °C in rev-vdW-DF2; 425 to 525 °C in r²SCAN+rVV10; 425 to 450 °C in optB88-vdW. That rate is an upper bound, and the pressure can be several powers of ten off, so any etching, onset or end of growth there is unsure. In rev-vdW-DF2 MoI4's dose is over 10,000 times its vapour pressure at 50 to 75 °C, so it would probably just condense there. The model doesn't let it, so any growth there may be false.", "rev-vdW-DF2": 523.0, "r²SCAN+rVV10": 623.0, "optB88-vdW": 548.0, "RPBE": 448.0}, {"member": "β-Mo₂N(001)", "note": "On a nitride the model has only some of the states through which a real cycle may run, and the metal has to lose its halogens and organic ligands before it joins the film. That can decide the outcome, so a lack of growth may be false. Any metal from the precursor by itself grows at this compound face's rates, though it would soon cover the face, so such growth may be false. MoI3 leaves as fast as its vapour pressure in the model allows at 400 to 450 °C in rev-vdW-DF2; 425 to 550 °C in r²SCAN+rVV10; 425 to 475 °C in optB88-vdW. That rate is an upper bound, and the pressure can be several powers of ten off, so any etching, onset or end of growth there is unsure. In rev-vdW-DF2 MoI4's dose is over 10,000 times its vapour pressure at 50 to 75 °C, so it would probably just condense there. The model doesn't let it, so any growth there may be false.", "rev-vdW-DF2": 573.0, "r²SCAN+rVV10": 673.0, "optB88-vdW": 598.0, "RPBE": 598.0}], "agreement": {"margin": 25.0, "all methods but RPBE": {"on_each_member's_sign": {"agree": 2, "disagree": 0}, "on_each_pair's_order": {"agree": 1, "disagree": 0}}, "all methods": {"on_each_member's_sign": {"agree": 2, "disagree": 0}, "on_each_pair's_order": {"agree": 1, "disagree": 0}}, "r²SCAN+rVV10 against rev-vdW-DF2": {"on_each_member's_sign": {"agree": 2, "disagree": 0}, "on_each_pair's_order": {"agree": 1, "disagree": 0}, "mean_difference": 100.0, "mean_absolute_difference_as_percent_of_the_mean_size": 18.2, "mean_absolute_difference_in_changes_between_members_as_percent_of_their_mean_size": 0.0}, "optB88-vdW against rev-vdW-DF2": {"on_each_member's_sign": {"agree": 2, "disagree": 0}, "on_each_pair's_order": {"agree": 1, "disagree": 0}, "mean_difference": 25.0, "mean_absolute_difference_as_percent_of_the_mean_size": 4.6, "mean_absolute_difference_in_changes_between_members_as_percent_of_their_mean_size": 0.0}, "RPBE against rev-vdW-DF2": {"on_each_member's_sign": {"agree": 2, "disagree": 0}, "on_each_pair's_order": {"agree": 1, "disagree": 0}, "mean_difference": -25.0, "mean_absolute_difference_as_percent_of_the_mean_size": 9.1, "mean_absolute_difference_in_changes_between_members_as_percent_of_their_mean_size": 200.0}}}, {"quantity": "the width of the film's window of self-limited growth up to 400 °C, in K (25 for each temperature in it)", "methods_and_checks": ["Our own mean-field simulations of thermal ALD on one face of the film, every 25 °C from 50 to 650 °C, with rate constants from plane-wave DFT: rev-vdW-DF2's structures and vibrations, and each functional's single points. Doses are 10 Pa of the precursor for 2 s and 100 Pa of each co-reactant for 10 s. optB88-vdW is close kin to rev-vdW-DF2, and RPBE has no dispersion, which can give a molecule a false barrier to landing. The model has only the film's own surface and buries free carbon only where a quantity says so, so it can miss the decomposition that ends a real window. It assumes that by-products never return, so that an uphill cycle can run, that a dose of Si or B limits itself, and that just one layer of a compound film can react in a cycle, and mixes freely. It also assumes that H and a co-reactant's own species don't crowd the precursor's, though in DFT's layers they do. Many windows rest on that, so a note gives rev-vdW-DF2's value with shared crowding where it differs. Each cycle has its own list of steps, whose choice can change a carbon-bearing precursor's growth hundreds of times, and decide whether there is any. A full layer can jam, since a step's products need their whole size in it, which can give a false lack of growth. Growth can be very sensitive to those sizes: making one residue 7% smaller cut one cycle's a hundredfold, and giving fragments that differ only in H their own sizes, in place of one, moved some onsets by over 200 K, in several functionals alike. Growth counts as the film's where it's near its composition, the precursor doesn't go on depositing with its residues, and no one foreign solid stays favoured, with over one atom a nm² of its foreign elements on the face, through all the doses (in unlimited growth, the precursor's) of the last cycle, or of most of the last ones where they swing. One usually is after some dose, so a real film may be impure. Growth doesn't count as self-limited where a longer dose of the precursor, or of a co-reactant with Al or Zn, was found to raise the deposit steeply, to several layers. All four functionals put every checked deposition from a halide, a carbonyl or RuO4 too far uphill, by about half of its enthalpy's mean size, so a lack of growth, or etching, may be false even where they agree. This model missed our pass mark against published processes (70% of each outcome right, and temperatures within 50 K, better than guessing their median and 75% in order). So did an earlier version, whose cases guided its changes. It ran at its own doses, on flat faces, and is fitted to no case, but wasn't built blind to any. Growth counted, self-limited or not, at any temperature that the paper tried, unless one foreign solid stayed favoured. The figures are rev-vdW-DF2's. Its new cases are too few for a pass. Of 6 processes that grew the metal, it grew it in 3, but all of those are just old cases with one more dose. In 6 that grew an oxide or a nitride, it grew no metal, but nothing else either. For 7 precursors, its temperatures of decomposition were a mean 219 K from the published ones (42% of the absolute temperature; +162 K with its sign), or 120 K (23%; +40 K) if their carbon can become graphite, against 85 K for guessing their median. Many of the published ones are only upper bounds, and one is disputed. On the old cases, which are no test of the changes, it grew the metal in 19 of the 24 that did (RPBE in 4, and rev-vdW-DF2 in 2 if every adsorbate crowds every other), and wrongly in 3 of the 11 that didn't. It was off by 78 K (16%; +58 K) in 18 lowest reported temperatures of growth, against 47 K for guessing, and by 267 K (50%; +255 K) in 8 of decomposition, or 126 K (24%; +37 K) with graphite, against 86 K. Temperatures outside 50 to 650 °C count as those ends, and without graphite 9 of the 15 precursors didn't decompose below 650 °C. Most of the processes that grew the metal burn the ligands of Ru, Rh or Ir, and none confirms the model's growth from a chloride, or of a silicide or an aluminide. The model also missed our pass mark on published processes for Co, Cu, Ni, Pt, W and four nitrides, with no silicide or aluminide among them. They were listed beforehand, but the model was then changed after runs on closely related cycles, and a few weren't calculated. In rev-vdW-DF2 it grew the metal in 13 of 15 that did (7 if every adsorbate crowds every other, and 4 in RPBE), though two of those were only a Cu precursor's own decomposition. The count stayed at 13 until more of nitrogen's steps were added, which made it 14, but that came after these results had been seen, so the gain is no test. It grew the metal in just 2 of 12 more that had been set aside as poorer tests. It grew a conducting nitride in 2 of 10 that did, and only from 450 °C. Of 28 that gave an oxide, another nitride or nothing, it wrongly grew the conductor in 11 (4 with that crowding), and nothing in 14. With O₂ or O₃ as the only co-reactant, all 12 processes of Co, Cu, Ni and W really gave oxides, but it gave the metal in 7. It was off by a mean 122 K (23% of the absolute temperature; +89 K with its sign) in 11 lowest reported temperatures of growth, most of all on the nitrides, against 79 K for guessing their median. In 11 temperatures of decomposition, many only bounds and none on Cu or Ni, it was off by 264 K (51%; +264 K), or 135 K (26%; +84 K) with graphite, against 66 K. Those figures count as 650 °C the 2 that didn't grow below that, and the 7 that didn't decompose (1 with graphite)."], "members": [{"member": "Mo(110)", "note": "MoI3 leaves as fast as its vapour pressure in the model allows at 400 to 425 °C in rev-vdW-DF2; 425 to 525 °C in r²SCAN+rVV10; 425 to 450 °C in optB88-vdW. That rate is an upper bound, and the pressure can be several powers of ten off, so any etching, onset or end of growth there is unsure. In rev-vdW-DF2 MoI4's dose is over 10,000 times its vapour pressure at 50 to 75 °C, so it would probably just condense there. The model doesn't let it, so any growth there may be false.", "rev-vdW-DF2": 0.0, "r²SCAN+rVV10": 0.0, "optB88-vdW": 0.0, "RPBE": 0.0}, {"member": "β-Mo₂N(001)", "note": "On a nitride the model has only some of the states through which a real cycle may run, and the metal has to lose its halogens and organic ligands before it joins the film. That can decide the outcome, so a lack of growth may be false. In rev-vdW-DF2 a deposit of another composition grows at 250 to 650 °C, which doesn't count as the film. At 250 °C the solids gain 1.0 N for each Mo. Any metal from the precursor by itself grows at this compound face's rates, though it would soon cover the face, so such growth may be false. MoI3 leaves as fast as its vapour pressure in the model allows at 400 to 450 °C in rev-vdW-DF2; 425 to 550 °C in r²SCAN+rVV10; 425 to 475 °C in optB88-vdW. That rate is an upper bound, and the pressure can be several powers of ten off, so any etching, onset or end of growth there is unsure. In rev-vdW-DF2 MoI4's dose is over 10,000 times its vapour pressure at 50 to 75 °C, so it would probably just condense there. The model doesn't let it, so any growth there may be false. In rev-vdW-DF2 at 350 to 400 °C a dose converts or removes nearly all of the main solid in the one layer within reach, so with a deeper reach it might go on. Near or below the simulated amounts of N*, DFT's layers rebuild the face or react, so their saturation is unsure, and a real face may go on reacting.", "rev-vdW-DF2": 0.0, "r²SCAN+rVV10": 0.0, "optB88-vdW": 0.0, "RPBE": 0.0}], "agreement": {"margin": 25.0, "all methods but RPBE": {"on_each_member's_sign": {"agree": 0, "disagree": 0, "too_close_to_tell": 2}, "on_each_pair's_order": {"agree": 0, "disagree": 0, "too_close_to_tell": 1}}, "all methods": {"on_each_member's_sign": {"agree": 0, "disagree": 0, "too_close_to_tell": 2}, "on_each_pair's_order": {"agree": 0, "disagree": 0, "too_close_to_tell": 1}}, "r²SCAN+rVV10 against rev-vdW-DF2": {"on_each_member's_sign": {"agree": 0, "disagree": 0, "too_close_to_tell": 2}, "on_each_pair's_order": {"agree": 0, "disagree": 0, "too_close_to_tell": 1}, "mean_difference": 0.0, "mean_absolute_difference_as_percent_of_the_mean_size": null, "mean_absolute_difference_in_changes_between_members_as_percent_of_their_mean_size": null}, "optB88-vdW against rev-vdW-DF2": {"on_each_member's_sign": {"agree": 0, "disagree": 0, "too_close_to_tell": 2}, "on_each_pair's_order": {"agree": 0, "disagree": 0, "too_close_to_tell": 1}, "mean_difference": 0.0, "mean_absolute_difference_as_percent_of_the_mean_size": null, "mean_absolute_difference_in_changes_between_members_as_percent_of_their_mean_size": null}, "RPBE against rev-vdW-DF2": {"on_each_member's_sign": {"agree": 0, "disagree": 0, "too_close_to_tell": 2}, "on_each_pair's_order": {"agree": 0, "disagree": 0, "too_close_to_tell": 1}, "mean_difference": 0.0, "mean_absolute_difference_as_percent_of_the_mean_size": null, "mean_absolute_difference_in_changes_between_members_as_percent_of_their_mean_size": null}}}]}